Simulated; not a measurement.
{"material": "amorphous B₆₀N₂₁H₁₉ at 1.816 g/cm³", "nominal_atomic_percent": {"B": 60.0, "H": 19.0, "N": 21.0}, "how_its_cells_were_made": "Learned potentials, and not DFT, cooled six melts of 100 to 160 atoms. What became of them is those potentials' outcome in so small a cell, and needn't hold for a real film.", "no_result": "Its thermal conductivity was to be calculated by the theory of Allen and Feldman, in r²SCAN+rVV10 by the DFT code. Our mean needs 3 amorphous cells with a value, and it had 0.", "notes_on_the_results": {"remarks": ["6 of the 6 melts ended with crystallites or stacked layers, and are left out."]}}